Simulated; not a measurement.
{"property": "structure and energy of a dislocation's core", "host": "C", "host_structure": "diamond-cubic", "dislocation": "Frank partial of vacancy type", "burgers_vector": "1/3⟨111⟩, 2.06 Å long", "line": "⟨110⟩", "fault_plane": "{111}", "form": "a bonding that a classical potential proposed, split or spread over 4 Å", "series": "The Frank partial of vacancy type by host and by form, and the dislocations of diamond.", "cell": "A periodic cell of 308 atoms, 5.0 Å long along the line, has two straight dislocations of opposite sign, joined by a ribbon of intrinsic stacking fault. Each lies 11 Å from the nearest other, and the cell was strained to cancel its mean stress, except along the line.", "method": "Plane-wave PAW DFT, at 0 K, with no vibrations or spin–orbit coupling. Every run has a cutoff of 330 eV (the middle of its fade, and below the program's default for many elements) and Gaussian smearing of 0.01 eV. r²SCAN relaxed the structures, at its own lattice. The values in HSE06 and a dielectric-dependent r²SCAN hybrid (17.3% exact exchange, which is 1/ε∞ in r²SCAN) are single points on those. Each supercell's energy follows the DFT code's search for lower electronic states, magnetic ones included. Forces are under 0.005 eV/Å on a 1×1×2 k-mesh that is shifted by a quarter step. The final energies and bands are on Γ-centred meshes, of 1×1×6 in r²SCAN, and 1×1×4 in HSE06 and the dielectric-dependent r²SCAN hybrid.", "search": "Classical potentials, fitted to other crystals of this sort or to this one, relaxed 7346 starts from elasticity, some after heating. DFT relaxed 3 of their low or well-known forms. The learned potential PET-MAD then relaxed 320 random leaps from the lowest, and DFT relaxed 1 of its other forms. Only neutral cells of this period were tried.", "definition": "Energies are for each Å of one dislocation, as the mean of the two. The excess is over the same atoms in the perfect crystal, and depends on this cell. The core's energy is that less the array's anisotropic elastic energy and the fault's, such that a lone dipole of width d along x has 2 E_core + 2 K ln(d/b) + γd. So it depends on the choice of b as the core's radius. The excess volume is the cell's over the crystal's for the same atoms, at the crystal's length along the line. Forms are compared by the core's energy, with r²SCAN's elastic and fault energies in every method.", "known_errors": "This kind of calculation missed its check against measurements. Only 4 of 11 HSE06 level depths were within a factor of 1.5 (median error 61%), and those of partials in CdTe, ZnSe and GaN, which charge each other in these cells, were 680–850% too deep. r²SCAN matched 9 of 11 imaged forms, no better than guessing, missing AlN's edge and GaN's mixed core. Two spacings in CdTe were 1% and 11% too wide. Energies and bond lengths are unchecked. For the lowest forms of 12 partials and Lomer dislocations, a cell with 1.8 times the atoms changed the core's energy by 0.005 eV/Å (2%) on average, and the array's HSE06 gap by 0.05 eV (5%). Split and metallic cores can change several times as much. In 19 random cases, twice as many leaps from another seed found a lower form twice, by up to 0.015 eV/Å (4%), and once missed the first search's, by 0.07 eV/Å (12%). In 58 tests of r²SCAN, PBEsol and RPBE on small cells, these settings gave forces within 0.5% of those at 600 eV with the default cores.", "doubts": ["Some of these results are doubtful; see the notes after them."], "excess_energy_eV_per_ang": {"r²SCAN": 3.471, "HSE06": 3.537, "dielectric-dependent r²SCAN hybrid": 3.605}, "agreement": "They span 0.134 eV/Å, or 4% of their mean size.", "in_r²SCAN": {"core_energy_eV_per_ang": 2.544, "elastic_energy_eV_per_ang": 0.808, "prefactor_K_eV_per_ang": 1.253, "fault_energy_mJ_per_m2": 295, "excess_volume_ang3_per_ang": 2.8, "crystal": {"lattice_ang": {"a": 3.56}, "stiffness_GPa": {"C11": 1115, "C12": 120, "C44": 589}}}, "forms": {"energy_over_r²SCAN's_lowest_form_eV_per_ang": {"a bonding that a classical potential proposed, split or spread over 4 Å": {"r²SCAN": 0.0, "HSE06": 0.0, "dielectric-dependent r²SCAN hybrid": 0.0}, "5/7 ring, with every atom fourfold (rings as seen along the line)": {"r²SCAN": 0.264, "HSE06": 0.265, "dielectric-dependent r²SCAN hybrid": 0.263}}, "agreement": "No method puts another form more than 0.005 eV/Å below r²SCAN's lowest.", "caution": "Some of these results are doubtful; see the notes after them.", "notes_on_the_results": {"caution": ["The forms' two cores ended from 13 to 16 Å apart along x. The elastic term makes up for that only roughly: one 60° core of Si differed by 0.06 eV/Å (18%) between 17 and 21 Å."]}}, "Kohn_Sham_levels": {"about": "In eV above the perfect crystal's valence edge, as the potential at the atoms farthest from the cores places it, and at the mesh's k-points. Each lowest_empty_level includes any fall that r²SCAN finds on a mesh with 3×3 points across the line, which catches valleys away from Γ. They include the shifts from the array's strain and its fault. Where has_gap is false, bands overlap or are partly filled. bands has up to four filled and four empty ones that reach into the gap (in a magnetic cell each is one spin's), each as its lowest and highest level, its filling, and at its end nearest mid-gap its shares within 2.3 bonds of each core (where an even spread gives 0.09).", "r²SCAN": {"crystal's_gap": 4.38, "highest_filled_level": -0.06, "lowest_empty_level": 3.29, "has_gap": true}, "HSE06": {"crystal's_gap": 5.29, "highest_filled_level": -0.06, "lowest_empty_level": 4.23, "has_gap": true, "bands": [[4.23, 4.68, 0.0, 0.18, 0.18], [4.64, 4.85, 0.0, 0.29, 0.29], [4.91, 5.22, 0.0, 0.39, 0.39], [5.09, 5.36, 0.0, 0.37, 0.37]]}, "dielectric-dependent r²SCAN hybrid": {"crystal's_gap": 5.59, "highest_filled_level": -0.06, "lowest_empty_level": 4.51, "has_gap": true}}, "structure_in_r²SCAN": {"about": "z is along the line, and y normal to {111}. The atoms nearest to a core are given as element, x, y and z in Å from its middle, and Löwdin charge in e (less the cell's mean). Atoms count as bonded within 1.2 times the crystal's bond.", "cell_ang": [[13.53, -13.37, -1.03], [12.68, 13.37, 1.19], [0.0, 0.0, 5.03]], "one of the two cores": {"period_ang": 5.03, "in_5.03_ang_of_line": {"rings_of_3_4_5_or_7_atoms": {"5": 8, "7": 4}, "atoms_without_their_four_usual_neighbours": {}}, "shortest_and_longest_bonds_ang": {"C–C": [1.44, 1.82]}, "least_and_greatest_bond_angle_deg": [90, 145], "least_and_greatest_Voronoi_volume_percent_over_the_crystal's": [-12.0, 27.9], "atoms": ["C -0.80 -1.04 0.27 -0.05", "C -0.73 -1.14 2.75 0.02", "C -1.38 0.19 2.90 -0.02", "C 0.05 -1.40 3.97 0.01", "C 0.05 -1.46 1.43 0.01", "C -1.50 0.31 1.27 0.01", "C 1.49 -0.63 3.83 0.00", "C 1.50 -0.64 1.32 -0.01", "C 1.56 1.16 3.70 -0.02", "C 1.57 1.16 1.25 -0.01", "C -1.15 1.61 3.48 0.01", "C 0.27 2.02 1.55 -0.01", "C 0.26 2.02 3.25 0.00", "C -1.19 1.71 1.11 0.01", "C 2.26 -1.11 0.06 0.01", "C 2.26 -1.12 2.58 0.00", "C -2.80 -0.08 3.56 -0.01", "C -2.10 -1.89 0.05 -0.01", "C 2.33 1.64 5.00 0.00", "C -2.10 -1.96 2.56 0.00", "C -1.83 2.22 4.84 0.00", "C -2.89 -0.05 1.14 0.01", "C 2.43 1.61 2.48 0.01"]}}, "notes_on_the_results": {"doubts": ["A core is split or spread over 4 Å, so its parts lie nearer to the other dislocation than its middle does, and its energy depends on this cell more than a compact one's."]}, "run_times": ["r²SCAN relaxations of a clean dipole's atoms and cell, in the DFT code, 3 runs (308 to 312 atoms): 206 to 274 s each on 8 vCPUs (AMD EPYC).", "r²SCAN band edges of a clean dipole, in the DFT code, 2 runs (308 atoms): 15 to 21 s each on 16 vCPUs (AMD EPYC).", "r²SCAN band edges of a clean dipole, in the DFT code (308 atoms): 13 s on one H100.", "r²SCAN single point of a clean dipole, with a search for lower electronic states, in the DFT code (308 atoms): 125 s on 8 vCPUs (AMD EPYC).", "HSE06 single point of a clean dipole, with a search for lower electronic states, in the DFT code (308 atoms): 21 s on one H200.", "dielectric-dependent r²SCAN hybrid single point of a clean dipole, with a search for lower electronic states, in the DFT code (308 atoms): 34 s on one H100.", "r²SCAN relaxations of the stacking fault alone, in the DFT code (12 atoms): 13 s on 8 vCPUs (AMD EPYC).", "a search for other forms of the cores, with the learned potential PET-MAD, 2 runs (308 to 312 atoms): 610 to 841 s each on 16 vCPUs (AMD EPYC).", "r²SCAN single point of the perfect supercell, with a search for lower electronic states, in the DFT code (336 atoms): 138 s on 8 vCPUs (AMD EPYC).", "HSE06 single point of the perfect supercell, with a search for lower electronic states, in the DFT code (336 atoms): 17 s on one H200.", "dielectric-dependent r²SCAN hybrid single point of the perfect supercell, with a search for lower electronic states, in the DFT code (336 atoms): 22 s on one H100."]}